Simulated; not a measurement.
{"material": "Fm-3m PbSe(100) on P4₂/m PdS(001)", "family": "junctions of semiconductors and insulators", "design": {"substrate": "PdS", "film": "PbSe", "fit": 1}, "method": "One abrupt interface between two stoichiometric slabs in vacuum, at 0 K, with the film strained to the substrate. Indices are on the axes of each space group's standard setting. Each crystal was relaxed beforehand in r²SCAN+rVV10 in VASP. The learned potential PET-MAD ranked its faces and endings, and with D3 chose the arrangement, and but for magnetic metals and some other magnets set the film's thinning and inner displacements and each slab's far face, which DFT holds as they are. r²SCAN+rVV10 in our DFT code (PAW, 480 eV, dipole correction) relaxed up to 6 Å on each side of the interface, and the same atoms of each slab alone, for up to three pairs of endings. The values are those of the pair with the highest work of separation less the cost of its two cuts, which is the potential's less what the bare slabs gain in DFT. Band edges are those of the unstrained bulk crystals in HSE06, plus any spin–orbit shift, lined up by the atoms' potentials in each slab's middle, and followed to the interface along any field there. The spin–orbit shifts of PdS and PbSe are HSE06's own, on that build. They're how far the whole zone's edges move, against the mean potential, when the coupling is turned on.", "check_against_measurements": {"summary": "The valence offsets were compared with published measurements on 103 pairs, whatever face was measured, and the conduction offsets on 40, many of them derived from measured gaps. They were 0.91 and 0.93 eV off (root mean square). Half of the valence offsets were within 0.38 eV, but 19 missed by over 1 eV, and the worst by 3.9 eV. Sorted afterwards, those with a face that is said to be made neutral by a partly filled plane, or with a warning of a field, did no better than predicting no change, and those with a gap of over 6 eV were about 1.2 eV off. The work and the dipole are unchecked. About a fifth of the library was added after this comparison: most of its magnets, ordered alloys and semimetals, every crystal of over 24 atoms, and those with Pr, Nd or a noble gas.", "properties": {"valence offset": {"bar": "missed, with a mean error in a change of 0.92 eV, against a bar of 0.35 and 1.76 for predicting no change", "least_change_taken_as_resolved": "0.95 eV"}, "conduction offset": {"bar": "missed, with a mean error in a change of 0.70 eV, against a bar of 0.35 and 1.42 for predicting no change", "least_change_taken_as_resolved": "0.95 eV"}}}, "known_limit": "Our DFT code often warns that a k-mesh, which is shifted off Γ, lacks the crystal's symmetry. For 107 bulk crystals with that warning, the HSE06 gaps were within 0.1 eV of VASP's. Its effect on the slabs is untested.", "warnings": ["Nothing tests how far the two crystals would react in time, or whether this interface could be grown. Other faces, endings or oxygen contents can give very different values."], "caution": "Some of these results are doubtful; see the notes after them.", "substrate": {"formula": "PdS", "space_group": "P4_2/m", "lattice_lengths_A": [6.448, 6.448, 6.615], "face": "(001)", "cells_in_the_ending": 2, "outer_planes_before_relaxing": "Pd₃, Pd₂S₈ at 1.7 Å", "on_the_relaxed_bare_face": "each element's outermost atom lies at a depth of 0.0 Å for Pd and 0.3 Å for S", "hse06_gap_eV": 0.86, "r2scan_rvv10_gap_without_spin_orbit_coupling_eV": 0.17, "spin_orbit_coupling_included": true, "bare_ionisation_energy_eV": 6.24, "bare_electron_affinity_eV": 5.38}, "film": {"formula": "PbSe", "space_group": "Fm-3m", "lattice_lengths_A": [6.145, 6.145, 6.145], "face": "(100)", "cells_in_the_ending": 1, "outer_planes_before_relaxing": "PbSe, PbSe at 3.1 Å", "on_the_relaxed_bare_face": "each element's outermost atom lies at a depth of 0.0 Å for Se and 0.0 Å for Pb", "note": "The lattice lengths are the unstrained crystal's, and the bare levels the strained film's.", "hse06_gap_eV": 0.15, "r2scan_rvv10_gap_without_spin_orbit_coupling_eV": 0.57, "spin_orbit_coupling_included": true, "bare_ionisation_energy_eV": 4.7, "bare_electron_affinity_eV": 4.55}, "fit": "4 cells of PbSe(100) on 2 of PdS(001), with [01-1] along [110], in 83.1 Å² and 176 atoms; the film is strained by +4.9% and +4.9% in the plane and −1.4% along its normal", "values": {"valence_offset_eV": 0.55, "conduction_offset_eV": -0.16, "work_of_separation_J_per_m2": 0.97, "shortest_distance_across_A": 2.41, "interface_dipole_eV": -0.98, "alignment": "straddling (type I), with the lower conduction edge in PbSe and the higher valence edge in PbSe"}, "standard_errors": {"valence_offset_eV": 0.2, "conduction_offset_eV": 0.2, "interface_dipole_eV": 0.2}, "definitions": {"valence_offset_eV": "The film's valence edge less the substrate's.", "conduction_offset_eV": "The film's conduction edge less the substrate's.", "work_of_separation_J_per_m2": "The energy to part the interface into two relaxed slabs, with the film still strained.", "shortest_distance_across_A": "The shortest distance between an atom of the substrate and one of the film.", "interface_dipole_eV": "How far joining raises the film's levels against the substrate's, from where a common vacuum level puts them.", "standard_errors": "Rough allowances for tied endings, a field in a slab, charge in r²SCAN's bands or a semimetal's gap on the k-mesh. They aren't statistical, and leave out the method's own error."}, "search": ["the learned potential PET-MAD, with D3's dispersion, relaxed 32 placings, and has a work of separation of 0.91 J/m² for this one", "PdS(001) is made neutral by a partly filled outer plane, and ends, before relaxing and in 2 cells of its face, in Pd₃, Pd₂S₈ at 1.7 Å", "PbSe ends, before relaxing and in one cell of its face, in PbSe, PbSe at 3.1 Å"], "other_endings": [], "bonding": "shortest distance across 2.41 Å (Se–Pd, the film's atom first); contacts within 1.17 times their covalent radii and 0.7 Å of both atoms' shortest: Se–Pd 4.8 per nm² at 2.41–2.54 Å, Pb–S 2.4 per nm² at 2.66–2.79 Å, Pb–Pd 6.0 per nm² at 2.71–3.01 Å", "structure": {"cell_A": [[6.448, 6.448, 0.0], [-6.448, 6.448, 0.0], [0.0, 0.0, 60.48]], "symbols": "Pd Pd Pd S S S S Pd Pd S S S S Pd Pd Pd Pd Pd Pd S S S S Pd Pd S S S S Pd Pd Pd Pd Pd Pd S S S S Pd Pd S S S S Pd Pd Pd Pd Pd Pd S S S S Pd Pd S S S S Pd Pd Pd Pd Pd Pd S S S S Pd Pd S S S S Pd Pd Pd Pd Pd Pd S S S S Pd Pd S S S S Pd Pd Pd Pd Pd Pd S S S S Pd Pd S S S S Pd Pd Pd Pb Se Pb Se Pb Se Pb Se Pb Se Pb Se Pb Se Pb Se Pb Se Pb Se Pb Se Pb Se Pb Se Pb Se Pb Se Pb Se Pb Se Pb Se Pb Se Pb Se Pb Se Pb Se Pb Se Pb Se Pb Se Pb Se Pb Se Pb Se Pb Se Pb Se Pb Se Pb Se", "substrate_atoms": 112, "positions_from_the_learned_potential_A": [[3.25, 3.26, 8.01], [-2.42, 5.81, 7.65], [-3.04, 3.17, 8.07], [2.31, 5.37, 8.24], [-1.88, 7.77, 8.52], [-4.46, 5.19, 8.37], [4.33, 7.51, 8.34], [-0.01, 0.05, 8.47], [0.21, 6.35, 8.4], [1.32, 1.99, 8.63], [-1.2, 10.93, 8.63], [1.33, 8.43, 8.63], [-0.84, 4.19, 8.07], [0.03, 9.65, 10.15], [3.51, 4.94, 10.21], [-3.45, 8.02, 10.27], [0.0, 3.24, 10.07], [-3.1, 4.89, 10.25], [3.01, 7.95, 10.24], [-1.2, 10.89, 11.71], [1.19, 2.03, 11.69], [-1.25, 4.44, 11.64], [1.23, 8.42, 11.72], [-6.44, 6.45, 11.87], [-0.01, 6.42, 11.85], [-1.98, 7.68, 12.03], [1.99, 5.21, 11.99], [4.48, 7.67, 12.02], [-4.46, 5.21, 12.03], [3.22, 6.45, 13.51], [1.66, 3.43, 13.51], [-1.66, 9.47, 13.51], [-3.22, 6.45, 13.51], [1.66, 9.87, 13.51], [-1.66, 3.02, 13.51], [1.98, 5.2, 15.03], [-1.98, 7.69, 15.03], [-4.46, 5.2, 15.03], [4.46, 7.69, 15.03], [0.0, 0.0, 15.17], [0.0, 6.45, 15.17], [1.25, 1.98, 15.31], [-1.25, 10.91, 15.31], [1.25, 8.43, 15.31], [-1.25, 4.46, 15.31], [-0.0, 9.67, 16.82], [3.43, 4.79, 16.82], [-3.43, 8.11, 16.82], [0.0, 3.22, 16.82], [-3.02, 4.79, 16.82], [3.02, 8.11, 16.82], [-1.25, 10.91, 18.34], [1.25, 1.98, 18.34], [-1.25, 4.46, 18.34], [1.25, 8.43, 18.34], [0.0, 0.0, 18.48], [0.0, 6.45, 18.48], [-1.98, 7.69, 18.61], [1.98, 5.2, 18.61], [4.46, 7.69, 18.61], [-4.46, 5.2, 18.61], [3.22, 6.45, 20.13], [1.66, 3.43, 20.13], [-1.66, 9.47, 20.13], [-3.22, 6.45, 20.13], [1.66, 9.87, 20.13], [-1.66, 3.02, 20.13], [1.98, 5.2, 21.64], [-1.98, 7.69, 21.64], [-4.46, 5.2, 21.64], [4.46, 7.69, 21.64], [0.0, 0.0, 21.78], [0.0, 6.45, 21.78], [1.25, 1.98, 21.92], [-1.25, 10.91, 21.92], [1.25, 8.43, 21.92], [-1.25, 4.46, 21.92], [-0.0, 9.67, 23.44], [3.43, 4.79, 23.44], [-3.43, 8.11, 23.44], [0.0, 3.22, 23.44], [-3.02, 4.79, 23.44], [3.02, 8.11, 23.44], [-1.24, 10.93, 24.92], [1.26, 2.0, 24.97], [-1.24, 4.47, 24.94], [1.25, 8.45, 24.98], [0.0, 0.01, 25.09], [0.01, 6.45, 25.1], [-1.99, 7.67, 25.21], [1.99, 5.2, 25.23], [4.47, 7.7, 25.21], [-4.47, 5.18, 25.24], [3.23, 6.46, 26.73], [1.65, 3.45, 26.77], [-1.61, 9.48, 26.69], [-3.25, 6.43, 26.74], [1.61, 9.89, 26.8], [-1.6, 3.03, 26.74], [1.99, 5.24, 28.28], [-1.97, 7.71, 28.17], [-4.52, 5.25, 28.3], [4.46, 7.72, 28.22], [-0.0, 0.07, 28.36], [0.02, 6.45, 28.3], [1.21, 2.09, 28.65], [-1.32, 11.03, 28.41], [1.2, 8.47, 28.63], [-1.29, 4.51, 28.51], [-3.21, 8.45, 29.91], [0.27, 3.75, 30.06], [3.16, 8.41, 29.96], [-0.52, 12.32, 52.8], [2.7, 5.53, 52.83], [2.72, 5.74, 49.97], [-0.54, 12.07, 49.97], [-0.52, 12.18, 46.73], [2.7, 5.74, 46.73], [2.7, 5.74, 43.7], [-0.52, 12.18, 43.7], [-0.52, 12.18, 40.67], [2.7, 5.74, 40.67], [2.7, 5.74, 37.64], [-0.52, 12.18, 37.64], [-0.56, 11.97, 34.49], [2.91, 5.91, 34.43], [2.52, 5.82, 31.33], [-0.17, 12.26, 31.62], [-3.74, 9.1, 52.8], [-0.53, 2.31, 52.83], [-0.51, 2.51, 49.97], [-3.76, 8.84, 49.97], [-3.75, 8.96, 46.73], [-0.52, 2.51, 46.73], [-0.52, 2.51, 43.7], [-3.75, 8.96, 43.7], [-3.75, 8.96, 40.67], [-0.52, 2.51, 40.67], [-0.52, 2.51, 37.64], [-3.75, 8.96, 37.64], [-3.53, 8.77, 34.66], [-0.81, 2.6, 34.48], [-1.08, 2.01, 31.67], [1.99, 2.94, 31.76], [2.7, 9.1, 52.8], [-0.53, 8.75, 52.83], [-0.51, 8.96, 49.97], [2.68, 8.84, 49.97], [2.7, 8.96, 46.73], [-0.52, 8.96, 46.73], [-0.52, 8.96, 43.7], [2.7, 8.96, 43.7], [2.7, 8.96, 40.67], [-0.52, 8.96, 40.67], [-0.52, 8.96, 37.64], [2.7, 8.96, 37.64], [2.7, 8.8, 34.64], [-0.67, 9.03, 34.62], [-0.62, 9.49, 30.5], [2.03, 9.41, 31.83], [-0.52, 5.87, 52.8], [-3.75, 5.53, 52.83], [-3.73, 5.74, 49.97], [-0.54, 5.62, 49.97], [-0.52, 5.74, 46.73], [-3.75, 5.74, 46.73], [-3.75, 5.74, 43.7], [-0.52, 5.74, 43.7], [-0.52, 5.74, 40.67], [-3.75, 5.74, 40.67], [-3.75, 5.74, 37.64], [-0.52, 5.74, 37.64], [-0.63, 5.59, 34.38], [-3.55, 5.9, 34.5], [-3.68, 5.72, 31.02], [-0.35, 5.77, 31.48]], "relaxed_positions_A": [[3.25, 3.26, 8.01], [-2.42, 5.81, 7.65], [-3.04, 3.17, 8.07], [2.31, 5.37, 8.24], [-1.88, 7.77, 8.52], [-4.46, 5.19, 8.37], [4.33, 7.51, 8.34], [-0.01, 0.05, 8.47], [0.21, 6.35, 8.4], [1.32, 1.99, 8.63], [-1.2, 10.93, 8.63], [1.33, 8.43, 8.63], [-0.84, 4.19, 8.07], [0.03, 9.65, 10.15], [3.51, 4.94, 10.21], [-3.45, 8.02, 10.27], [0.0, 3.24, 10.07], [-3.1, 4.89, 10.25], [3.01, 7.95, 10.24], [-1.2, 10.89, 11.71], [1.19, 2.03, 11.69], [-1.25, 4.44, 11.64], [1.23, 8.42, 11.72], [-6.44, 6.45, 11.87], [-0.01, 6.42, 11.85], [-1.98, 7.68, 12.03], [1.99, 5.21, 11.99], [4.48, 7.67, 12.02], [-4.46, 5.21, 12.03], [3.22, 6.45, 13.51], [1.66, 3.43, 13.51], [-1.66, 9.47, 13.51], [-3.22, 6.45, 13.51], [1.66, 9.87, 13.51], [-1.66, 3.02, 13.51], [1.98, 5.2, 15.03], [-1.98, 7.69, 15.03], [-4.46, 5.2, 15.03], [4.46, 7.69, 15.03], [0.0, 0.0, 15.17], [0.0, 6.45, 15.17], [1.25, 1.98, 15.31], [-1.25, 10.91, 15.31], [1.25, 8.43, 15.31], [-1.25, 4.46, 15.31], [0.0, 9.67, 16.82], [3.43, 4.79, 16.82], [-3.43, 8.11, 16.82], [0.0, 3.22, 16.82], [-3.02, 4.79, 16.82], [3.02, 8.11, 16.82], [-1.25, 10.91, 18.34], [1.25, 1.98, 18.34], [-1.25, 4.46, 18.34], [1.25, 8.43, 18.34], [0.0, 0.0, 18.48], [0.0, 6.45, 18.48], [-1.98, 7.69, 18.61], [1.98, 5.2, 18.61], [4.46, 7.69, 18.61], [-4.46, 5.2, 18.61], [3.22, 6.45, 20.13], [1.66, 3.43, 20.13], [-1.66, 9.47, 20.13], [-3.22, 6.45, 20.13], [1.66, 9.87, 20.13], [-1.66, 3.02, 20.13], [1.98, 5.2, 21.64], [-1.98, 7.69, 21.64], [-4.46, 5.2, 21.64], [4.46, 7.69, 21.64], [0.0, 0.0, 21.78], [0.0, 6.45, 21.78], [1.25, 1.98, 21.92], [-1.25, 10.91, 21.92], [1.25, 8.43, 21.92], [-1.25, 4.46, 21.92], [0.0, 9.67, 23.44], [3.43, 4.79, 23.44], [-3.43, 8.11, 23.44], [0.0, 3.22, 23.44], [-3.02, 4.79, 23.44], [3.02, 8.11, 23.44], [-1.23, 10.94, 24.93], [1.26, 2.0, 24.97], [-1.23, 4.48, 24.95], [1.26, 8.45, 24.97], [0.01, 0.02, 25.08], [0.01, 6.46, 25.09], [-1.98, 7.69, 25.21], [2.0, 5.2, 25.24], [4.47, 7.71, 25.21], [-4.47, 5.19, 25.24], [3.23, 6.48, 26.73], [1.65, 3.46, 26.78], [-1.59, 9.49, 26.7], [-3.24, 6.45, 26.73], [1.63, 9.91, 26.8], [-1.61, 3.05, 26.75], [1.98, 5.24, 28.28], [-1.96, 7.71, 28.15], [-4.51, 5.25, 28.3], [4.46, 7.74, 28.23], [0.0, 0.06, 28.35], [0.03, 6.45, 28.26], [1.22, 2.08, 28.64], [-1.34, 11.05, 28.42], [1.2, 8.46, 28.6], [-1.29, 4.52, 28.52], [-3.2, 8.45, 29.93], [0.28, 3.72, 30.06], [3.12, 8.41, 29.98], [-0.52, 12.32, 52.73], [2.69, 5.53, 52.76], [2.72, 5.74, 49.91], [-0.54, 12.07, 49.91], [-0.52, 12.19, 46.66], [2.7, 5.74, 46.66], [2.7, 5.74, 43.63], [-0.52, 12.19, 43.63], [-0.52, 12.19, 40.61], [2.7, 5.74, 40.61], [2.7, 5.74, 37.58], [-0.52, 12.19, 37.58], [-0.59, 11.95, 34.5], [2.87, 5.9, 34.42], [2.49, 5.82, 31.37], [-0.17, 12.3, 31.61], [-3.75, 9.1, 52.73], [-0.53, 2.31, 52.76], [-0.51, 2.52, 49.91], [-3.77, 8.85, 49.91], [-3.75, 8.97, 46.66], [-0.52, 2.52, 46.66], [-0.52, 2.52, 43.63], [-3.75, 8.97, 43.63], [-3.75, 8.97, 40.61], [-0.52, 2.52, 40.61], [-0.52, 2.52, 37.58], [-3.75, 8.97, 37.58], [-3.53, 8.75, 34.64], [-0.8, 2.58, 34.37], [-1.12, 2.0, 31.62], [1.98, 2.94, 31.76], [2.7, 9.1, 52.73], [-0.53, 8.76, 52.76], [-0.51, 8.97, 49.91], [2.68, 8.85, 49.91], [2.7, 8.97, 46.66], [-0.52, 8.97, 46.66], [-0.52, 8.97, 43.63], [2.7, 8.97, 43.63], [2.7, 8.97, 40.61], [-0.52, 8.97, 40.61], [-0.52, 8.97, 37.58], [2.7, 8.97, 37.58], [2.68, 8.81, 34.63], [-0.66, 9.0, 34.54], [-0.64, 9.48, 30.44], [1.91, 9.45, 31.79], [-0.52, 5.88, 52.73], [-3.75, 5.53, 52.76], [-3.73, 5.74, 49.91], [-0.54, 5.62, 49.91], [-0.52, 5.74, 46.66], [-3.75, 5.74, 46.66], [-3.75, 5.74, 43.63], [-0.52, 5.74, 43.63], [-0.52, 5.74, 40.61], [-3.75, 5.74, 40.61], [-3.75, 5.74, 37.58], [-0.52, 5.74, 37.58], [-0.63, 5.6, 34.38], [-3.57, 5.86, 34.44], [-3.71, 5.75, 31.08], [-0.36, 5.74, 31.47]], "largest_force_eV_per_A": 0.033}, "notes_on_the_results": {"warnings": ["PdS's bare levels, and so the dipole, are those of its partly filled plane, and may be far from a real surface's. So may the line-up, where the crystals hardly bond.", "In the slab of PbSe, the elements' potentials have shifted from the bulk's by amounts that differ by 0.34 eV, and their mean places its edges.", "Spin–orbit coupling may close or invert PbSe's gap, so its edges may be out by a few tenths of an eV.", "In r²SCAN's narrower gaps the two crystals' bands overlap, so charge that passes between them may make the offsets too small.", "The joined cell has rearranged, moving an atom of Pb in PbSe by 1.2 Å, and another search could end elsewhere.", "Alone, the slab of PdS has rearranged, moving an atom of Pd by 2.1 Å. Its bare levels are that slab's, and the work is measured against it.", "The comparison with measurements had no search of the whole zone, and took every spin–orbit shift from r²SCAN, so it doesn't test how the edges of PdS and PbSe are found here."]}, "run_times": ["structure search with the learned potential PET-MAD and D3 (176 atoms): 431 s on 16 vCPUs (AMD EPYC).", "r²SCAN+rVV10 potentials and edges of a bulk crystal in our DFT code, 2 runs (2 to 16 atoms): 4 to 8 s each on 16 vCPUs (AMD EPYC, Intel Xeon).", "HSE06 band edges of a bulk crystal in our DFT code, 2 runs (2 to 16 atoms): 6 to 10 s each on 16 vCPUs (AMD EPYC).", "r²SCAN+rVV10 relaxation of a slab in our DFT code, 3 runs (64 to 176 atoms): 136 to 601 s each on 16 vCPUs (AMD EPYC, Intel Xeon).", "r²SCAN+rVV10 single point of a slab in our DFT code, 3 runs (64 to 176 atoms): 41 to 184 s each on 16 vCPUs (AMD EPYC, Intel Xeon).", "HSE06 band edges of PdS, at listed points and over the zone, in our DFT code (16 atoms): 17 s on 16 vCPUs (AMD EPYC).", "HSE06 band edges of PdS over the zone, without and with spin–orbit coupling, each started from r²SCAN, in our DFT code (16 atoms): 140 s on 16 vCPUs (Intel Xeon).", "HSE06 band edges of PbSe, at listed points and over the zone, in our DFT code (2 atoms): 9 s on 16 vCPUs (Intel Xeon).", "HSE06 band edges of PbSe over the zone, without and with spin–orbit coupling, each started from r²SCAN, in our DFT code (2 atoms): 41 s on 16 vCPUs (Intel Xeon)."]}